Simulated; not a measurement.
{"property": "the segregation of a surface solute to a step, and its effect on the step's energy", "crystal": "fcc Rh", "terrace": "(111)", "step": "the B step (close-packed, with a triangular microfacet)", "guest": "Ru", "series": ["Solutes at the B step (close-packed, with a triangular microfacet) on Rh(111), by the guest", "Ru as a solute at steps, by the surface and its step"], "method": "Plane-wave PAW DFT in VASP 6.6.1, in PBEsol, RPBE and LDA, with the datasets Ru and Rh (made for PBE), a cutoff of 400 eV and 0.3 eV of first-order Methfessel–Paxton smearing, from which the energies are extrapolated to none. PBEsol relaxed the atoms, keeping their symmetry, until no force passed 0.020 eV/Å, with rough real-space projectors and 8 k-points in the whole zone. Each method's energy is a single point on that structure, stretched to the method's own bulk lattice, on 18 k-points in PBEsol and as dense a mesh in the others. The guest began with 3 μB (shared over all its dataset's valence electrons) in every run, with collinear spins, from a density without spin. The guest's moment is that within its PAW sphere. Rh is nearly magnetic, so the LDA takes the place of r²SCAN+rVV10, which in a test with Co in Rh gave the whole slab a spin-density wave. There is no spin–orbit, zero-point or thermal term. No reconstruction was tried, though some real faces and edges have one. The slab is a (332) vicinal face of 81 atoms, about 5 layers thick with its lowest 39 atoms held, whose terraces are 12.3 Å wide. It has one guest in each 8.0 Å along the steps. All sites share that cell and k-mesh, and the single points have a dipole correction.", "definitions": "The guest took the place of one Rh atom in the top layer: in the terrace's middle, in the step's edge, or in its foot, which is the lower terrace's first bare row. It was also added against the step, where the next row would begin, and in each sort of hollow in the terrace's middle. Those slabs have one more Rh atom, which is counted at the bulk metal's energy, as if it came from a kink. Deeper sites, kinks and pairs of guests weren't tried, and any of them may lie lower. The binding is the lowest energy in the terrace's middle less the lowest at the step, so a positive one means that the guest gathers at steps. The ratio of occupancies is the Boltzmann factor of that alone, for dilute guests in equilibrium. The change in the step's energy is for moving one guest from the terraces to each 8.0 Å of step. Distances are PBEsol's, with the edge and the terrace's plane taken at the unrelaxed sites, and neighbours' coordinates are along the step, across it towards the lower terrace, and up from the terrace. A change in the work function is from the clean slab's, is converged only to about 0.04 eV, and is left out where a run's density hadn't settled enough for that.", "known_errors": "This method missed our check against 30 observations of whether a guest gathers at steps, which asked it to beat always guessing steps. The sign of r²SCAN+rVV10's binding was right in 27 of the 29 that it was run on, and PBEsol's and RPBE's in 28 of 30, exactly as many as by that guess. Every wrong sign was that of a binding within about 0.06 eV of zero, and r²SCAN+rVV10's for Fe in Pt compared unlike magnetic states. The test is weak: only two of the observed guests stay on terraces, several were seen as rows and not as single atoms, and it doesn't test the binding's size. Those counts are for our usual k-mesh. On a denser one, r²SCAN+rVV10's binding of S on Cu(100) goes from just under zero to 0.02 eV, which makes that sign wrong too. The cell's size is the largest numerical error that we found. In PBEsol tests of guests on Cu, Mo and Ru, terraces about 1.5 times as wide moved the binding by 0.01 to 0.12 eV, which is 5 to 40% of those over 0.1 eV. From five to seven layers, that of Cu in Mo ranged from 0.30 to 0.35 eV. From five to eight, that of In in Cu fell from 0.13 to 0.09 eV, though on a denser k-mesh only from 0.11 to 0.10. Denser meshes moved four guests' bindings by at most 0.02 eV (17%), but that of S on a thinner slab of Cu(100) from 0.03 to 0.06 eV. For 40 guests on Cu and Ag that we chose for their sensitivity to the mesh, one 1.4 times as dense each way as our usual one moved the bindings by a median of 0.03 eV and by at most 0.05 eV, and those over 0.1 eV by 4 to 30%. On Al, a mesh 1.7 times as dense each way as our usual one moved them by up to 0.05 eV, which took that of Ag from 0.25 to 0.20 eV (20%). Relaxing in each method moved those of In and O on Cu, which have no spin, by under 0.01 eV (5%). In r²SCAN+rVV10 it lowered that of Mo in Cu, whose moment differs between methods, by 0.03 eV (19%). Randomly moved starts found no lower site in four cases.", "binding_to_the_step_eV": {"PBEsol": 0.24, "RPBE": 0.24, "LDA": 0.24}, "agreement": "The methods agree on its sign, and their range is 3% of their mean.", "energies_relative_to_that_in_the_terrace_eV": {"in the edge": {"PBEsol": 0.12, "RPBE": 0.12, "LDA": 0.11}, "in the foot": {"PBEsol": -0.24, "RPBE": -0.24, "LDA": -0.24}, "added against the step": {"PBEsol": 0.96, "RPBE": 0.8, "LDA": 0.98}, "added on the terrace": {"PBEsol": 1.99, "RPBE": 1.61, "LDA": 2.06}}, "lowest_at_the_step": {"PBEsol": "in the foot", "RPBE": "in the foot", "LDA": "in the foot"}, "check_of_the_k_mesh": "On the relaxations' mesh, which is about 1.5 times as coarse each way, PBEsol's binding changes by +4 meV (2%), and its energies relative to the terrace by up to 11 meV. The values' own mesh usually errs by much less.", "log10_of_the_ratio_of_the_best_step_site's_occupancy_to_the_best_terrace_site's": {"25 °C": {"PBEsol": 4.1, "RPBE": 4.0, "LDA": 4.0}, "200 °C": {"PBEsol": 2.6, "RPBE": 2.5, "LDA": 2.5}, "400 °C": {"PBEsol": 1.8, "RPBE": 1.8, "LDA": 1.8}}, "change_in_the_step's_energy_at_this_coverage_meV_per_ang": {"PBEsol": -30, "RPBE": -29, "LDA": -30}, "clean_step_energy_from_thicker_slabs_meV_per_ang": {"PBEsol": 195, "RPBE": 148, "LDA": 209}, "sites": [{"site": 1, "place": "in the terrace", "nearest_atoms": "3 Rh beneath the surface at 2.57 to 2.58 Å and 6 Rh of the terrace at 2.64 to 2.66 Å", "above_the_terrace's_plane_ang": -0.11, "energy_relative_to_that_in_the_terrace_eV": {"PBEsol": 0.0, "RPBE": 0.0, "LDA": 0.0}, "change_in_the_work_function_eV": {"PBEsol": 0.0}, "moment_muB": {"PBEsol": 0.0, "RPBE": 0.0, "LDA": 0.0}, "neighbours_from_the_guest_ang": ["Rh 1.33 0.77 -2.06", "Rh -1.33 0.77 -2.06", "Rh 0.00 -1.54 -2.07", "Rh 1.33 -2.28 0.07", "Rh -1.33 -2.28 0.07", "Rh 2.64 0.00 0.07", "Rh -2.64 0.00 0.07", "Rh 1.33 2.30 0.05", "Rh -1.33 2.30 0.05"]}, {"site": 2, "place": "in the edge", "nearest_atoms": "1 Rh beneath the surface at 2.49 Å, 2 Rh of the foot at 2.56 Å, 2 Rh of the terrace at 2.56 Å and 2 Rh of the edge at 2.64 Å", "beyond_the_edge_ang": -0.15, "above_the_edge_ang": -0.15, "energy_relative_to_that_in_the_terrace_eV": {"PBEsol": 0.12, "RPBE": 0.12, "LDA": 0.11}, "change_in_the_work_function_eV": {"PBEsol": -0.01}, "moment_muB": {"PBEsol": 0.0, "RPBE": 0.0, "LDA": 0.0}, "neighbours_from_the_guest_ang": ["Rh 0.00 -1.41 -2.05", "Rh -1.33 0.96 -1.97", "Rh 1.33 0.96 -1.97", "Rh -1.33 -2.19 0.08", "Rh 1.33 -2.19 0.08", "Rh 2.64 0.05 0.07", "Rh -2.64 0.05 0.07"]}, {"site": 3, "place": "in the foot", "nearest_atoms": "2 Rh of the edge at 2.59 Å, 2 Rh of the terrace at 2.63 Å, 2 Rh of the foot at 2.65 Å and 5 Rh beneath the surface at 2.66 to 2.69 Å", "beyond_the_edge_ang": 0.79, "above_the_edge_ang": -2.16, "energy_relative_to_that_in_the_terrace_eV": {"PBEsol": -0.24, "RPBE": -0.24, "LDA": -0.24}, "change_in_the_work_function_eV": {"PBEsol": -0.01}, "moment_muB": {"PBEsol": 0.0, "RPBE": 0.0, "LDA": 0.0}, "neighbours_from_the_guest_ang": ["Rh 1.32 -0.88 2.04", "Rh -1.32 -0.88 2.04", "Rh 1.32 2.27 -0.06", "Rh -1.32 2.27 -0.06", "Rh 2.65 0.02 0.01", "Rh -2.65 0.02 0.01", "Rh 1.33 0.71 -2.19", "Rh -1.33 0.71 -2.19", "Rh 1.33 -2.34 -0.05", "Rh -1.33 -2.34 -0.05", "Rh 0.00 -1.57 -2.19"]}, {"site": 4, "place": "added against the step", "nearest_atoms": "1 Rh of the foot at 2.47 Å, 2 Rh of the edge at 2.52 Å and 2 Rh of the terrace at 2.53 Å", "beyond_the_edge_ang": 2.14, "above_the_edge_ang": -0.19, "energy_relative_to_that_in_the_terrace_eV": {"PBEsol": 0.96, "RPBE": 0.8, "LDA": 0.98}, "change_in_the_work_function_eV": {"PBEsol": -0.11}, "moment_muB": {"PBEsol": 0.7, "RPBE": 1.5, "LDA": 0.0}, "neighbours_from_the_guest_ang": ["Rh 0.00 -1.39 -2.04", "Rh -1.34 -2.13 0.08", "Rh 1.34 -2.13 0.08", "Rh -1.35 0.94 -1.93", "Rh 1.35 0.94 -1.93"]}, {"site": 5, "place": "added on the terrace, in an hcp hollow", "nearest_atoms": "3 Rh of the terrace at 2.33 Å", "above_the_terrace's_plane_ang": 1.59, "energy_relative_to_that_in_the_terrace_eV": {"PBEsol": 1.99, "RPBE": 1.61, "LDA": 2.06}, "change_in_the_work_function_eV": {"PBEsol": -0.43}, "moment_muB": {"PBEsol": 0.0, "RPBE": 1.1, "LDA": 0.0}, "neighbours_from_the_guest_ang": ["Rh 0.00 1.69 -1.59", "Rh -1.47 -0.86 -1.59", "Rh 1.47 -0.86 -1.59"]}, {"site": 6, "place": "added on the terrace, in an fcc hollow", "nearest_atoms": "3 Rh of the terrace at 2.32 Å", "above_the_terrace's_plane_ang": 1.63, "energy_above_this_place's_lowest_in_the_relaxations_eV": {"PBEsol": 0.15}, "moment_muB": {"PBEsol": 0.6}}], "clean_slab_in_PBEsol": {"work_function_eV": 5.08, "atom_of_the_terrace": {"neighbours_within_3.2_ang": 9, "filled_d_states'_centre_relative_to_the_Fermi_level_eV": -2.54}, "atom_of_the_foot": {"neighbours_within_3.2_ang": 11, "filled_d_states'_centre_relative_to_the_Fermi_level_eV": -2.91}, "atom_of_the_edge": {"neighbours_within_3.2_ang": 7, "filled_d_states'_centre_relative_to_the_Fermi_level_eV": -2.35}}, "bulk_lattices_ang": {"PBEsol": {"a": 3.774}, "RPBE": {"a": 3.848}, "LDA": {"a": 3.754}}, "doubts": ["Some of these results are doubtful; see the notes after them."], "notes_on_the_results": {"doubts": ["In RPBE the guest's moment differs by up to 1.1 μB from that with which its site was relaxed, so the structure may not suit that state."]}, "run_times": ["PBEsol fit of a bulk lattice, in VASP (1 atoms): 28 s on 16 vCPUs (Intel Xeon).", "RPBE fit of a bulk lattice, in VASP (1 atoms): 28 s on 16 vCPUs (AMD EPYC).", "LDA fit of a bulk lattice, in VASP (1 atoms): 46 s on 16 vCPUs (AMD EPYC).", "PBEsol relaxation of a slab, in VASP (27 atoms): 753 s on 16 vCPUs (AMD EPYC).", "PBEsol relaxation of a slab, in VASP, 6 runs (81 to 82 atoms): 1,558 to 3,726 s each on 32 vCPUs (AMD EPYC).", "PBEsol single point of a slab, in VASP, 7 runs (81 to 82 atoms): 611 to 3,846 s each on 32 vCPUs (AMD EPYC, Intel Xeon).", "RPBE single point of a slab, in VASP, 5 runs (81 to 82 atoms): 1,378 to 2,535 s each on 32 vCPUs (AMD EPYC, Intel Xeon).", "LDA single point of a slab, in VASP, 5 runs (81 to 82 atoms): 1,673 to 2,537 s each on 32 vCPUs (AMD EPYC, Intel Xeon)."]}